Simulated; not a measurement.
{"property": "energy of slip along a plane", "host": "Be", "host_structure": "hcp", "slip": "slip by 1/3[2 -1 -1 0] on (0 0 0 1)", "series": ["The slip by 1/3[2 -1 -1 0] on (0 0 0 1) in hcp crystals", "Slip in hcp Be"], "definition": "It's the generalised stacking-fault energy: the excess over the perfect crystal, for each unit of area, as the crystal above a plane slips on that below. Its highest value is the unstable fault energy, and isn't a dislocation's Peierls barrier. On the straight path the atoms and the cell relax only along the normal. Its second half mirrors its first. On the free path they also relax sideways, at right angles to the vector. No atom relaxes along the vector, and the plane keeps its smallest cell, so a lower route may exist.", "method": "r²SCAN, with plane waves and PAW, in a leaning periodic cell of 12 atoms with no vacuum, and one slip plane in its 21 Å. The learned potential PET-MAD mapped 99 shifts, up to 0.8 Å to either side of the straight path. Its lowest route gave the free path's starts. The plane waves faded out smoothly about a cutoff of 300 eV, with Gaussian smearing of 0.2 eV, and energies are taken to zero width. It was relaxed on 20×20×2 (generalised) k-points, and its energy is on 38×38×4 (generalised). The DFT code's search for lower electronic states ran on each final structure, and included magnetic ones. PBEsol, RPBE and LDA repeated the highest points as single points on r²SCAN's structures, at 300, 300 and 300 eV. The structures were scaled by 0.997 for PBEsol, 1.008 for RPBE and 0.984 for LDA, which brings the pure host to that functional's own volume. There is no spin–orbit coupling, and no vibration or temperature. Neighbours are listed out to 2.70 Å, or to 1.22 times the nearest one's distance if that is more.", "known_errors": "The energy of slip hasn't been checked against measurements. Cells half as long again moved six curves' tops by 0.3% on average. A search on a wider grid, with about four times the points, found no lower unbroken path for any of 20 curves drawn at random.", "geometry_r2SCAN": {"vector_in_the_printed_cells_ang": [-1.131, 1.959, 0.0], "its_length_ang": 2.262, "gap_between_the_atomic_planes_ang": 1.785}, "straight_path": {"highest_energy_mJ_per_m2": {"r2SCAN": 1675, "PBEsol": 1608, "RPBE": 1547, "LDA": 1663}, "its_share_of_the_vector": 0.5, "steepest_slope_r2SCAN_GPa": 24.66, "curve_r2SCAN": {"share_of_the_vector": [0.1, 0.3, 0.4, 0.5], "energy_mJ_per_m2": [197, 684, 1215, 1565, 1675], "restoring_stress_GPa": [16.58, 24.41, 20.3, 10.05, 0.0], "expansion_along_the_normal_ang": [0.02, 0.08, 0.15], "shortest_distance_across_the_plane_ang": ["Be–Be 2.13", "Be–Be 2.11", "Be–Be 2.13", "Be–Be 2.16", "Be–Be 2.17"]}, "at_the_highest_point_r2SCAN": {"on_the_coarser_mesh_mJ_per_m2": 1658, "nearest_inequivalent_atoms": [{"element": "Be", "height_ang": -4.57, "neighbours_ang": "3 Be at 2.202, 3 Be at 2.208, 6 Be at 2.262"}, {"element": "Be", "height_ang": -2.8, "neighbours_ang": "6 Be at 2.200, 6 Be at 2.262"}, {"element": "Be", "height_ang": -1.03, "neighbours_ang": "1 Be at 2.169, 3 Be at 2.198, 6 Be at 2.262, 2 Be at 2.695"}], "cell_ang": [[2.262, 0.0, 0.0], [1.131, 1.959, 0.0], [-0.565, 0.979, 21.618]], "atoms_ang": ["Be 1.131 0.653 0.790", "Be 2.262 1.306 2.572", "Be 1.131 0.653 4.353", "Be 2.262 1.306 6.134", "Be 1.131 0.653 7.906", "Be 2.262 1.306 9.674", "Be 0.565 1.632 11.743", "Be 1.696 2.285 13.511", "Be 0.565 1.632 15.284", "Be 1.696 2.285 17.064", "Be 0.565 1.632 18.845", "Be 1.696 2.285 20.627"]}}, "free_path": {"highest_energy_mJ_per_m2": {"r2SCAN": 857, "PBEsol": 830, "RPBE": 804, "LDA": 856}, "agreement": "The methods agree on the sign. They span 53, or 6% of their mean size.", "its_share_of_the_vector": 0.3, "curve_r2SCAN": {"share_of_the_vector": [0.1, 0.2, 0.3, 0.4, 0.5, 0.6, 0.7, 0.8, 0.9], "energy_mJ_per_m2": [192, 609, 857, 668, 525, 668, 857, 609, 192], "restoring_stress_GPa": [15.62, 18.41, -0.63, -10.8, 0.0, 10.8, 0.62, -18.41, -15.62], "expansion_along_the_normal_ang": [0.02, 0.07, 0.1, 0.07, 0.06, 0.07, 0.1, 0.07, 0.02], "move_to_the_side_ang": [-0.03, -0.14, -0.38, -0.59, -0.65, -0.59, -0.38, -0.14, -0.03], "shortest_distance_across_the_plane_ang": ["Be–Be 2.14", "Be–Be 2.15", "Be–Be 2.22", "Be–Be 2.19", "Be–Be 2.25", "Be–Be 2.19", "Be–Be 2.22", "Be–Be 2.15", "Be–Be 2.14"]}, "at_the_highest_point_r2SCAN": {"on_the_coarser_mesh_mJ_per_m2": 833, "nearest_inequivalent_atoms": [{"element": "Be", "height_ang": -4.52, "neighbours_ang": "3 Be at 2.207, 3 Be at 2.210, 6 Be at 2.262"}, {"element": "Be", "height_ang": -2.74, "neighbours_ang": "4 Be at 2.207, 2 Be at 2.215, 6 Be at 2.262"}, {"element": "Be", "height_ang": -0.95, "neighbours_ang": "1 Be at 2.206, 3 Be at 2.216, 1 Be at 2.222, 6 Be at 2.262, 1 Be at 2.639"}], "cell_ang": [[2.262, 0.0, 0.0], [1.131, 1.959, 0.0], [-0.014, 0.775, 21.517]], "atoms_ang": ["Be 1.131 0.653 0.839", "Be 2.261 1.305 2.622", "Be 1.129 0.652 4.405", "Be 2.258 1.304 6.189", "Be 1.131 0.653 7.967", "Be 2.252 1.300 9.753", "Be 1.126 1.433 11.659", "Be 2.249 2.082 13.444", "Be 1.120 1.430 15.223", "Be 2.249 2.082 17.006", "Be 1.118 1.429 18.789", "Be 2.248 2.081 20.572"]}}, "perfect_crystal_r2SCAN": {"space_group": "P6_3/mmc (194)", "unstrained_cell_to_which_the_indices_refer": {"a_ang": 2.262, "b_ang": 2.262, "c_ang": 3.57, "alpha": 90.0, "beta": 90.0, "gamma": 120.0}, "bulk_modulus_at_fixed_shape_and_sites_GPa": 125, "atoms": [{"element": "Be", "neighbours_ang": "6 Be at 2.211, 6 Be at 2.262"}]}, "run_times": ["r²SCAN relaxation of the perfect crystal, in the DFT code (2 atoms): 10 s on 8 vCPUs (AMD EPYC).", "a search of paths of slip on the learned potential PET-MAD (8 atoms): 24 s on 16 vCPUs (AMD EPYC).", "r²SCAN single points of the perfect crystal, in the DFT code (12 atoms): 18 s on 8 vCPUs (AMD EPYC).", "r²SCAN relaxations and single points along a slip, in the DFT code, 3 runs (12 atoms): 67 to 982 s each on 16 vCPUs (Intel Xeon 6975P-C).", "PBEsol search for the perfect crystal's volume, in the DFT code (2 atoms): 5 s on 8 vCPUs (AMD EPYC).", "PBEsol single points on r²SCAN's structures, in the DFT code (12 atoms): 279 s on 16 vCPUs (Intel Xeon).", "RPBE search for the perfect crystal's volume, in the DFT code (2 atoms): 5 s on 8 vCPUs (AMD EPYC).", "RPBE single points on r²SCAN's structures, in the DFT code (12 atoms): 99 s on 16 vCPUs (Intel Xeon Platinum 8488C).", "LDA search for the perfect crystal's volume, in the DFT code (2 atoms): 4 s on 8 vCPUs (AMD EPYC).", "LDA single points on r²SCAN's structures, in the DFT code (12 atoms): 57 s on 16 vCPUs (Intel Xeon 6975P-C)."]}